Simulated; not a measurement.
{"title": "Ordered monolayers of R–SH (R = 1H,1H,2H,2H-perfluorodecyl) on bare TiN(100)", "method": "Plane-wave PAW DFT in VASP 6.6.1, at 0 K with no vibrations. rev-vdW-DF2 relaxed the structures, and r²SCAN+rVV10, optB88-vdW and BEEF-vdW are single points on those. The three vdW-DFs use VASP's recommended PAW datasets at 500 eV, and r²SCAN+rVV10 harder ones at 600 eV. The single points have real-space projectors, a dipole correction and on a metal a finer mesh of k-points than the relaxations. Smearing is Gaussian, of 0.15 eV on a metal and otherwise 0.03, and energies are extrapolated to none. At each density, rigid molecules with extended chains were packed from random starts, the learned potential PET-MAD-S with D3 relaxed and varied the best of those, and DFT relaxed the lowest few. The free molecule is the lowest of up to four conformers, with its chain extended.", "known_errors": "This kind of calculation missed our marks against measured monolayers, each of which was compared at its measured density, or else at the one with the lowest energy per molecule. For 33 layers the change of work function was off by 0.5 to 0.6 eV (69 to 87%, by the functional), mostly too negative, which is about as poor as guessing one value. Only 8 of those were measured from a clean face, and there rev-vdW-DF2 was off by 0.4 eV (56%). The tilts of 22 were off by 23° (109%), mostly too large. The thicknesses of 13 were off by 18%, and the densities of 18 by 19%, both mostly too small. The energies are unchecked. A second, harder search of 55 random layers found a packing over 0.1 eV lower for 3 of them, by up to 0.3 eV (16%). It moved their changes of work function, which depend strongly on the packing, by about 0.14 eV (12%) on average, and by up to 1.6 eV. Finer k-points moved 16 layers' energies by at most 0.02 eV (0.3% on average). The layer is a perfect crystal with at most three molecules in its cell, on a flat face. So small a cell can space the heads unevenly, which overstates a layer's crowding. A real layer has disordered chains, domains and pinholes, and may rebuild the face, as thiolates do on Cu, Ag and Au by binding adatoms. The search started from the stated form of the head, with acidic protons free to move, so another form may be lower. No barrier to forming the layer, or to its falling apart, was calculated. The energies leave out the entropy that a gas loses on binding, and any solvent, so they don't by themselves say which density forms. ", "face": {"name": "bare TiN(100)", "made": "The slab was cut from the bulk crystal, with 4 atomic layers. The lowest 2 are held at the bulk's places. It keeps the lattice constants of r²SCAN+rVV10, and was relaxed again in each layer's own cell."}, "molecule": {"formula": "C₁₀H₅F₁₇S", "smiles": "SCCC(F)(F)C(F)(F)C(F)(F)C(F)(F)C(F)(F)C(F)(F)C(F)(F)C(F)(F)F", "R": "1H,1H,2H,2H-perfluorodecyl"}, "equation": "R–SH → RS* + ½ H₂", "notation": "* marks what is on the face, and a negative energy is downhill from the clean face and the gas. A tilt is from the face's normal, and the thickness runs from the clean face's highest atom to each molecule's highest, both other than H, and is averaged over the cell's molecules. The change of work function is that of the vacuum level over the face, against that under the slab.", "layers": [{"molecules_per_nm²": 3.74, "area_per_molecule_Å²": 26.8, "molecules_in_the_cell": 2, "k_points": "7×5", "energy_of_the_equation_per_molecule_eV": {"rev-vdW-DF2": -1.77, "r²SCAN+rVV10": -2.1, "optB88-vdW": -2.34, "BEEF-vdW": -1.72}, "energy_per_area_in_rev-vdW-DF2_eV_per_nm²": -6.6, "change_of_work_function_eV": {"rev-vdW-DF2": 2.48, "r²SCAN+rVV10": 2.69, "optB88-vdW": 2.54, "BEEF-vdW": 2.65}, "work_function_of_the_clean_slab_eV": {"rev-vdW-DF2": 3.18, "r²SCAN+rVV10": 2.78, "optB88-vdW": 3.19, "BEEF-vdW": 3.14}, "tilt_of_each_tail_degrees": [19, 21], "thickness_Å": 15.0, "gauche_bonds_within_the_cell's_tails": 0, "each_molecule's_bonds_to_the_face_Å": ["S–Ti 2.53, S–Ti 2.71", "S–Ti 2.59, S–Ti 2.68"], "packings_relaxed_with_the_potential": 78, "DFT's_other_packings_above_it_eV_per_molecule": [0.04, 0.17]}, {"molecules_per_nm²": 3.2, "area_per_molecule_Å²": 31.2, "molecules_in_the_cell": 2, "k_points": "5×6", "energy_of_the_equation_per_molecule_eV": {"rev-vdW-DF2": -1.9, "r²SCAN+rVV10": -2.22, "optB88-vdW": -2.47, "BEEF-vdW": -1.83}, "energy_per_area_in_rev-vdW-DF2_eV_per_nm²": -6.1, "change_of_work_function_eV": {"rev-vdW-DF2": 1.54, "r²SCAN+rVV10": 1.73, "optB88-vdW": 1.58, "BEEF-vdW": 1.68}, "work_function_of_the_clean_slab_eV": {"rev-vdW-DF2": 3.18, "r²SCAN+rVV10": 2.79, "optB88-vdW": 3.19, "BEEF-vdW": 3.14}, "tilt_of_each_tail_degrees": [38, 36], "thickness_Å": 12.9, "gauche_bonds_within_the_cell's_tails": 1, "each_molecule's_bonds_to_the_face_Å": ["S–Ti 2.57, S–Ti 2.68", "S–Ti 2.56, S–Ti 2.68"], "packings_relaxed_with_the_potential": 80, "DFT's_other_packings_above_it_eV_per_molecule": [0.12, 0.16]}, {"molecules_per_nm²": 2.8, "area_per_molecule_Å²": 35.7, "molecules_in_the_cell": 1, "k_points": "7×7", "energy_of_the_equation_per_molecule_eV": {"rev-vdW-DF2": -1.87, "r²SCAN+rVV10": -2.16, "optB88-vdW": -2.42, "BEEF-vdW": -1.84}, "energy_per_area_in_rev-vdW-DF2_eV_per_nm²": -5.2, "change_of_work_function_eV": {"rev-vdW-DF2": 1.51, "r²SCAN+rVV10": 1.68, "optB88-vdW": 1.54, "BEEF-vdW": 1.64}, "work_function_of_the_clean_slab_eV": {"rev-vdW-DF2": 3.2, "r²SCAN+rVV10": 2.8, "optB88-vdW": 3.2, "BEEF-vdW": 3.15}, "tilt_of_each_tail_degrees": [47], "thickness_Å": 12.2, "gauche_bonds_within_the_cell's_tails": 0, "each_molecule's_bonds_to_the_face_Å": ["S–Ti 2.62, S–Ti 2.64"], "packings_relaxed_with_the_potential": 67, "DFT's_other_packings_above_it_eV_per_molecule": [0.12, 0.15]}], "between_the_densities": {"molecules_per_nm²_with_the_lowest_energy_per_molecule": {"rev-vdW-DF2": 3.2, "r²SCAN+rVV10": 3.2, "optB88-vdW": 3.2, "BEEF-vdW": 2.8}, "one_density_is_within_0.05_eV_of_the_lowest_in_every_method": true, "energy_of_each_added_molecule_eV": {"from 2.80 to 3.20 per nm²": {"rev-vdW-DF2": -2.1, "r²SCAN+rVV10": -2.6, "optB88-vdW": -2.8, "BEEF-vdW": -1.8}, "from 3.20 to 3.74 per nm²": {"rev-vdW-DF2": -1.0, "r²SCAN+rVV10": -1.4, "optB88-vdW": -1.5, "BEEF-vdW": -1.1}}, "note": "An added molecule's energy is a small difference between two layers, which magnifies their errors several times."}, "structure_of_one_layer": {"molecules_per_nm²": 3.2, "cell_Å": [[-5.799, 7.456, 0.0], [-5.799, -3.314, 0.0], [0.0, 0.0, 42.0]], "atoms_Å": ["Ti -6.21 -1.24 1.00 held", "N -4.14 -0.83 1.00 held", "Ti -4.14 -0.83 3.11 held", "N -2.07 -0.41 3.11 held", "Ti -2.06 -0.43 5.22", "N -0.01 -0.00 5.28", "Ti -0.06 0.01 7.38", "N -2.88 3.74 7.43", "Ti -4.56 1.24 1.00 held", "N -2.49 1.66 1.00 held", "Ti -2.49 1.66 3.11 held", "N -6.21 -1.24 3.11 held", "Ti -6.24 -1.26 5.21", "N -4.15 -0.83 5.24", "Ti -4.15 -0.82 7.22", "N -6.98 2.87 7.25", "Ti -9.53 4.56 1.00 held", "N -7.46 4.97 1.00 held", "Ti -7.46 4.97 3.11 held", "N -5.38 5.38 3.11 held", "Ti -5.39 5.40 5.25", "N -9.11 2.49 5.27", "Ti -9.13 2.52 7.38", "N -6.18 -1.19 7.27", "Ti -2.07 -0.41 1.00 held", "N 0.00 0.00 1.00 held", "Ti 0.00 0.00 3.11 held", "N -9.53 4.56 3.11 held", "Ti -9.54 4.54 5.24", "N -7.46 4.96 5.27", "Ti -7.47 4.92 7.37", "N -4.54 1.25 7.39", "Ti -7.04 2.90 1.00 held", "N -4.97 3.31 1.00 held", "Ti -4.97 3.31 3.11 held", "N -2.90 3.73 3.11 held", "Ti -2.90 3.74 5.24", "N -6.62 0.83 5.23", "Ti -6.62 0.84 7.22", "N -9.59 4.59 7.31", "Ti -5.38 5.38 1.00 held", "N -9.11 2.49 1.00 held", "Ti -9.11 2.49 3.11 held", "N -7.04 2.90 3.11 held", "Ti -7.05 2.91 5.21", "N -4.97 3.32 5.25", "Ti -4.93 3.33 7.26", "N -2.11 -0.48 7.27", "Ti -2.90 3.73 1.00 held", "N -6.63 0.83 1.00 held", "Ti -6.63 0.83 3.11 held", "N -4.56 1.24 3.11 held", "Ti -4.53 1.26 5.22", "N -2.48 1.66 5.26", "Ti -2.47 1.66 7.37", "N -5.39 5.38 7.43", "S -8.40 3.68 9.55", "C -7.19 2.57 10.35", "C -6.48 3.12 11.60", "C -5.45 4.18 11.32", "F -5.99 5.27 10.66", "F -4.44 3.70 10.49", "C -4.79 4.81 12.60", "F -5.79 5.43 13.29", "F -3.90 5.77 12.19", "C -4.05 3.83 13.57", "F -4.99 3.06 14.20", "F -3.23 3.01 12.84", "C -3.18 4.57 14.65", "F -3.91 5.59 15.19", "F -2.09 5.10 14.02", "C -2.67 3.66 15.83", "F -3.76 3.26 16.55", "F -2.06 2.56 15.29", "C -1.67 4.37 16.81", "F -0.60 4.84 16.11", "F -2.32 5.42 17.39", "C -1.11 3.45 17.95", "F -0.34 2.47 17.38", "F -2.14 2.86 18.62", "C -0.22 4.18 19.00", "F -0.93 5.10 19.69", "F 0.24 3.25 19.88", "F 0.84 4.78 18.42", "H -6.43 2.26 9.60", "H -7.74 1.67 10.65", "H -5.96 2.28 12.10", "H -7.21 3.53 12.31", "S -7.28 -2.58 9.53", "C -6.49 -1.25 10.51", "C -5.49 -1.88 11.48", "C -4.92 -0.89 12.47", "F -5.93 -0.30 13.21", "F -4.24 0.15 11.84", "C -3.93 -1.59 13.45", "F -2.95 -2.17 12.69", "F -4.64 -2.58 14.08", "C -3.22 -0.72 14.54", "F -2.21 -0.02 13.94", "F -4.10 0.17 15.08", "C -2.64 -1.61 15.71", "F -2.01 -2.69 15.16", "F -3.70 -2.04 16.46", "C -1.64 -0.88 16.67", "F -0.56 -0.46 15.94", "F -2.28 0.20 17.19", "C -1.11 -1.78 17.85", "F -2.17 -2.23 18.57", "F -0.45 -2.85 17.31", "C -0.14 -1.05 18.83", "F -0.81 -0.04 19.46", "F 0.91 -0.52 18.14", "C 0.48 -1.96 19.95", "F 1.25 -2.93 19.41", "F 1.25 -1.19 20.75", "F -0.49 -2.54 20.70", "H -7.28 -0.71 11.05", "H -5.99 -0.54 9.83", "H -4.65 -2.34 10.93", "H -5.99 -2.67 12.05"]}, "run_times": ["rev-vdW-DF2 relaxation of a molecule in VASP, with the learned potential PET-MAD-S choosing the steps, 2 runs (33 atoms): 560 to 885 s each on 32 vCPUs (AMD EPYC).", "single points of a molecule in VASP, in rev-vdW-DF2, optB88-vdW, BEEF-vdW (33 atoms): 979 s on 32 vCPUs (AMD EPYC).", "single points of a molecule in VASP, in r²SCAN+rVV10 (33 atoms): 434 s on 32 vCPUs (AMD EPYC).", "rev-vdW-DF2 relaxation of a molecule in VASP, with the learned potential PET-MAD-S choosing the steps (2 atoms): 160 s on 8 vCPUs (AMD EPYC).", "single points of a molecule in VASP, in rev-vdW-DF2, optB88-vdW, BEEF-vdW (2 atoms): 206 s on 8 vCPUs (AMD EPYC).", "single points of a molecule in VASP, in r²SCAN+rVV10 (2 atoms): 183 s on 8 vCPUs (AMD EPYC).", "search over packings with the learned potential PET-MAD-S and D3, 2 runs (112 to 120 atoms): 450 to 605 s each on 32 vCPUs (Intel Xeon).", "rev-vdW-DF2 relaxation in VASP, with the learned potential PET-MAD-S choosing the steps, 13 runs (56 to 120 atoms): 1,337 to 19,360 s each on 32 vCPUs (AMD EPYC, Intel Xeon).", "rev-vdW-DF2 relaxation in VASP, with the learned potential PET-MAD-S choosing the steps, 5 runs (32 to 48 atoms): 1,388 to 3,302 s each on 16 vCPUs (AMD EPYC).", "single points in VASP, in rev-vdW-DF2, optB88-vdW, BEEF-vdW, 5 runs (56 to 120 atoms): 2,747 to 8,511 s each on 32 vCPUs (AMD EPYC, Intel Xeon).", "single points in VASP, in r²SCAN+rVV10, 6 runs (32 to 120 atoms): 3,433 to 18,761 s each on 32 vCPUs (AMD EPYC).", "single points in VASP, in rev-vdW-DF2, with spin, 3 runs (64 to 120 atoms): 1,593 to 4,133 s each on 32 vCPUs (AMD EPYC, Intel Xeon).", "single points in VASP, in rev-vdW-DF2, optB88-vdW, BEEF-vdW, 3 runs (32 to 48 atoms): 2,397 to 4,988 s each on 16 vCPUs (AMD EPYC, Intel Xeon).", "search over packings with the learned potential PET-MAD-S and D3 (64 atoms): 308 s on 16 vCPUs (AMD EPYC)."]}